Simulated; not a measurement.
{"material": "P6₃/mmc AuSn(0001) on Pnnm RuP₂(010)", "family": "metals on semiconductors and insulators", "design": {"substrate": "RuP2", "film": "AuSn", "fit": 1}, "method": "One abrupt interface between two stoichiometric slabs in vacuum, at 0 K, with the film strained to the substrate. Indices are on the axes of each space group's standard setting. Each crystal was relaxed beforehand in r²SCAN+rVV10 in VASP. The learned potential PET-MAD ranked its faces and endings, and with D3 chose the arrangement, and but for magnetic metals and some other magnets set the film's thinning and inner displacements and each slab's far face, which DFT holds as they are. r²SCAN+rVV10 in our DFT code (PAW, 480 eV, dipole correction) relaxed up to 6 Å on each side of the interface, and the same atoms of each slab alone, for up to three pairs of endings. The values are those of the pair with the highest work of separation less the cost of its two cuts, which is the potential's less what the bare slabs gain in DFT. Band edges are those of the unstrained bulk crystals in HSE06, plus any spin–orbit shift from r²SCAN in VASP, lined up by the atoms' potentials in each slab's middle, and followed to the interface along any field there.", "check_against_measurements": {"summary": "The barriers were compared with published measurements on 249 pairs, whatever face was measured and with a pair's two barriers related by its measured gap, and were 0.45 eV off for electrons and 0.53 for holes (root mean square), with the largest misses on wide gaps. Their differences between two substrates under one metal beat predicting none, though for electrons only narrowly without the gaps of over 5 eV, but those between two metals on one substrate didn't: they were 0.44 eV off against 0.38, though 70% of those measured at 0.2 eV or more had the right sign. The works were compared with those of 62 pairs, mostly from liquid drops on ceramics or glass and then raised by 28% (the median by which the solid metals' calculated surface energies exceed their liquids' measured surface tensions), and were 0.76 J/m² too high on average, most of all on nitrides, SiC and diamond, and their differences were worse than predicting none (1.04 against 0.54 J/m²). The dipole is unchecked. Where two metals' barriers were calculated to differ by 0.65 eV or more, the measured difference was typically a third of that, so a ranking of metals is the calculation's, and may not hold in real contacts. The 25 electron barriers that were calculated at 0.6 eV or less, with 1.5 eV or more for holes, were 0.5 eV too low on average. About a fifth of the library was added after this comparison: most of its magnets, ordered alloys and semimetals, every crystal of over 24 atoms, and those with Pr, Nd or a noble gas. Eleven electron barriers with those metals, seven of them Cr's, were then 0.77 eV off, or 0.43 without Cr on BN, which was 2.2 eV too low. Three more were stopped unfinished.", "properties": {"electron barrier": {"bar": "missed, with an error in a change of substrate of 0.63 eV, against a bar of 0.40 and 1.31 for predicting no change", "least_change_taken_as_resolved": "0.65 eV"}, "hole barrier": {"bar": "missed, with an error in a change of substrate of 0.80 eV, against a bar of 0.40 and 1.71 for predicting no change", "least_change_taken_as_resolved": "0.8 eV"}}, "failed": {"a barrier's change between two metals on one substrate": "an error of 0.44 eV, against a bar of 0.40 and 0.38 for predicting no change", "work of separation": "an error in a change of 1.04 J/m², against a bar of 0.45 and 0.54 for predicting no change"}}, "known_limit": "Against measurements of liquid metals on crystals with a gap, this method's works of separation did worse than predicting no change. They are those of ideal, clean faces, and can be many times the measured ones, above all on diamond, SiC and nitrides.", "warnings": ["Nothing tests how far the two crystals would react in time, or whether this interface could be grown. Other faces, endings or oxygen contents can give very different values."], "caution": "Some of these results are doubtful; see the notes after them.", "substrate": {"formula": "RuP2", "space_group": "Pnnm", "lattice_lengths_A": [5.105, 5.891, 2.889], "face": "(010)", "cells_in_the_ending": 1, "outer_planes_before_relaxing": "P, Ru at 0.7 Å, P at 1.5 Å, P at 2.9 Å", "on_the_relaxed_bare_face": "each element's outermost atom lies at a depth of 0.0 Å for P and 0.9 Å for Ru", "hse06_gap_eV": 1.05, "r2scan_rvv10_gap_without_spin_orbit_coupling_eV": 0.61, "spin_orbit_coupling_included": true, "bare_ionisation_energy_eV": 6.23, "bare_electron_affinity_eV": 5.19}, "film": {"formula": "AuSn", "space_group": "P6_3/mmc", "lattice_lengths_A": [4.334, 4.334, 5.586], "face": "(0001)", "cells_in_the_ending": 1, "outer_planes_before_relaxing": "Au, Sn at 1.4 Å, Au at 2.8 Å", "on_the_relaxed_bare_face": "each element's outermost atom lies at a depth of 0.0 Å for Sn and 0.8 Å for Au", "note": "The lattice lengths are the unstrained crystal's, and the bare levels the strained film's.", "bare_work_function_eV": 4.31}, "fit": "6 cells of AuSn(0001) on 7 of RuP₂(010), with [1-100] along [10-2], in 103.2 Å² and 228 atoms; the film is strained by +3.9% and +1.8% in the plane and −1.6% along its normal", "values": {"electron_barrier_eV": 0.01, "hole_barrier_eV": 1.03, "work_of_separation_J_per_m2": 1.16, "shortest_distance_across_A": 2.38, "interface_dipole_eV": -0.89}, "standard_errors": {"electron_barrier_eV": 0.2, "hole_barrier_eV": 0.2, "interface_dipole_eV": 0.2}, "definitions": {"electron_barrier_eV": "The substrate's conduction edge less the Fermi level.", "hole_barrier_eV": "The Fermi level less the substrate's valence edge.", "work_of_separation_J_per_m2": "The energy to part the interface into two relaxed slabs, with the film still strained.", "shortest_distance_across_A": "The shortest distance between an atom of the substrate and one of the film.", "interface_dipole_eV": "How far joining raises the film's levels against the substrate's, from where a common vacuum level puts them.", "standard_errors": "Rough allowances for tied endings, a field in a slab, charge in r²SCAN's bands or a semimetal's gap on the k-mesh. They aren't statistical, and leave out the method's own error."}, "search": ["the learned potential PET-MAD, with D3's dispersion, relaxed 32 placings of 2 pairs of endings, and has a work of separation of 1.49 J/m² for this one", "RuP₂ ends, before relaxing and in one cell of its face, in P, Ru at 0.7 Å, P at 1.5 Å, P at 2.9 Å", "AuSn ends, before relaxing and in one cell of its face, in Au, Sn at 1.4 Å, Au at 2.8 Å"], "other_endings": ["in the same DFT with AuSn ending in Sn, Au at 1.4 Å, Sn at 2.8 Å, which ranks 0.15 J/m² behind: electron barrier −0.03 eV, hole barrier 1.08 eV, dipole −0.88 eV and work of separation 1.35 J/m², with a bare work function of 4.27 eV for AuSn and Au–P nearest across (its joined cell's furthest atom, of Au, moved 1.24 Å; less sure, for charge in r²SCAN's own bands, a negative barrier and a rearranged joined cell)"], "bonding": "shortest distance across 2.38 Å (Au–P, the film's atom first); contacts within 1.17 times their covalent radii and 0.7 Å of both atoms' shortest: Au–P 7.7 per nm² at 2.38–2.61 Å, Au–Ru 7.7 per nm² at 2.83–3.16 Å, Sn–Ru 1.0 per nm² at 3.18 Å", "structure": {"cell_A": [[-5.778, 5.105, 0.0], [-8.667, -10.209, 0.0], [0.0, 0.0, 50.4]], "symbols": "P Ru P P Ru P P Ru P P Ru P P Ru P P Ru P P Ru P P Ru P P Ru P P Ru P P Ru P P Ru P P Ru P P Ru P P Ru P P Ru P P Ru P P Ru P P Ru P P Ru P P Ru P P Ru P P Ru P P Ru P P Ru P P Ru P P Ru P P Ru P P Ru P P Ru P P Ru P P Ru P P Ru P P Ru P P Ru P P Ru P P Ru P P Ru P P Ru P P Ru P P Ru P P Ru P P Ru P P Ru P P Ru P P Ru P P Ru P P Ru P P Ru P P Ru P P Ru P P Ru P P Ru P P Ru P P Ru P P Ru P Sn Au Sn Au Sn Au Sn Au Sn Au Sn Au Sn Au Sn Au Sn Au Sn Au Sn Au Sn Au Sn Au Sn Au Sn Au Sn Au Sn Au Sn Au Sn Au Sn Au Sn Au Sn Au Sn Au Sn Au Sn Au Sn Au Sn Au Sn Au Sn Au Sn Au", "substrate_atoms": 168, "positions_from_the_learned_potential_A": [[-5.78, -5.91, 7.37], [-10.11, -2.52, 8.17], [-11.56, -4.25, 8.82], [-10.11, -1.72, 10.26], [-11.55, -5.1, 11.04], [-10.11, -3.39, 11.75], [-5.78, -5.93, 13.22], [-10.11, -2.55, 13.96], [-11.56, -4.28, 14.71], [-10.11, -1.72, 16.16], [-11.56, -5.1, 16.91], [-10.11, -3.38, 17.65], [-5.78, -5.93, 19.11], [-10.11, -2.55, 19.85], [-11.56, -4.28, 20.6], [-10.11, -1.72, 22.06], [-11.56, -5.1, 22.8], [-10.11, -3.38, 23.54], [-5.78, -5.94, 24.99], [-10.11, -2.54, 25.73], [-11.56, -4.25, 26.5], [-10.1, -1.64, 27.88], [-11.56, -4.98, 28.63], [-10.08, -3.29, 29.34], [-8.67, -0.81, 7.37], [-7.22, -2.52, 8.17], [-8.67, -4.25, 8.82], [-7.22, -1.72, 10.26], [-8.67, -5.1, 11.04], [-7.22, -3.39, 11.75], [-8.67, -0.83, 13.22], [-7.22, -2.55, 13.96], [-8.67, -4.28, 14.71], [-7.22, -1.72, 16.16], [-8.67, -5.1, 16.91], [-7.22, -3.38, 17.65], [-8.67, -0.83, 19.11], [-7.22, -2.55, 19.85], [-8.67, -4.28, 20.6], [-7.22, -1.72, 22.06], [-8.67, -5.1, 22.8], [-7.22, -3.38, 23.54], [-8.66, -0.82, 25.03], [-7.23, -2.54, 25.74], [-8.67, -4.26, 26.51], [-7.24, -1.64, 27.91], [-8.66, -5.02, 28.63], [-7.16, -3.29, 29.35], [-2.89, -0.81, 7.37], [-7.22, 2.59, 8.17], [-8.67, 0.86, 8.82], [-7.22, 3.39, 10.26], [-8.67, 0.0, 11.04], [-7.22, 1.72, 11.75], [-2.89, -0.83, 13.22], [-7.22, 2.55, 13.96], [-8.67, 0.83, 14.71], [-7.22, 3.38, 16.16], [-8.67, -0.0, 16.91], [-7.22, 1.72, 17.65], [-2.89, -0.83, 19.11], [-7.22, 2.55, 19.85], [-8.67, 0.83, 20.6], [-7.22, 3.38, 22.06], [-8.67, -0.0, 22.8], [-7.22, 1.72, 23.54], [-2.89, -0.84, 25.0], [-7.22, 2.55, 25.73], [-8.67, 0.84, 26.54], [-1.43, -1.67, 27.85], [-8.69, 0.09, 28.71], [-7.19, 1.81, 29.32], [-5.78, -0.81, 7.37], [-4.34, -2.52, 8.17], [-5.78, -4.25, 8.82], [-4.33, -1.72, 10.26], [-5.78, -5.1, 11.04], [-4.33, -3.39, 11.75], [-5.78, -0.83, 13.22], [-4.33, -2.55, 13.96], [-5.78, -4.28, 14.71], [-4.33, -1.72, 16.16], [-5.78, -5.1, 16.91], [-4.33, -3.38, 17.65], [-5.78, -0.83, 19.11], [-4.33, -2.55, 19.85], [-5.78, -4.28, 20.6], [-4.33, -1.72, 22.06], [-5.78, -5.1, 22.8], [-4.33, -3.38, 23.54], [-5.78, -0.83, 25.02], [-4.33, -2.55, 25.73], [-5.78, -4.28, 26.48], [-4.34, -1.67, 27.88], [-5.79, -5.08, 28.59], [-4.44, -3.3, 29.32], [-5.78, 4.3, 7.37], [-4.34, 2.59, 8.17], [-5.78, 0.86, 8.82], [-4.33, 3.39, 10.26], [-5.78, 0.0, 11.04], [-4.33, 1.72, 11.75], [-5.78, 4.28, 13.22], [-4.33, 2.55, 13.96], [-5.78, 0.83, 14.71], [-4.33, 3.38, 16.16], [-5.78, -0.0, 16.91], [-4.33, 1.72, 17.65], [-5.78, 4.28, 19.11], [-4.33, 2.55, 19.85], [-5.78, 0.83, 20.6], [-4.33, 3.38, 22.06], [-5.78, -0.0, 22.8], [-4.33, 1.72, 23.54], [-5.77, 4.27, 25.0], [-4.33, 2.55, 25.75], [-5.78, 0.83, 26.52], [-4.31, 3.46, 27.93], [-5.78, 0.04, 28.66], [-4.3, 1.75, 29.31], [-11.56, -5.91, 7.37], [-10.11, -7.62, 8.17], [-2.89, 0.86, 8.82], [-10.11, -6.82, 10.26], [-2.89, 0.0, 11.04], [-10.11, -8.49, 11.75], [-11.56, -5.93, 13.22], [-10.11, -7.66, 13.96], [-2.89, 0.83, 14.71], [-10.11, -6.83, 16.16], [-2.89, -0.0, 16.91], [-10.11, -8.48, 17.65], [-11.56, -5.93, 19.11], [-10.11, -7.66, 19.85], [-2.89, 0.83, 20.6], [-10.11, -6.83, 22.06], [-2.89, -0.0, 22.8], [-10.11, -8.48, 23.54], [-11.56, -5.93, 25.01], [-10.11, -7.64, 25.74], [-2.88, 0.82, 26.48], [-10.13, -6.7, 27.91], [-2.87, 0.02, 28.58], [-10.14, -8.43, 29.26], [-8.67, -5.91, 7.37], [-7.22, -7.62, 8.17], [-8.67, -9.35, 8.82], [-7.22, -6.82, 10.26], [-8.67, -10.21, 11.04], [-7.22, -8.49, 11.75], [-8.67, -5.93, 13.22], [-7.22, -7.66, 13.96], [-8.67, -9.38, 14.71], [-7.22, -6.83, 16.16], [0.0, 0.0, 16.91], [-7.22, -8.48, 17.65], [-8.67, -5.93, 19.11], [-7.22, -7.66, 19.85], [-8.67, -9.38, 20.6], [-7.22, -6.83, 22.06], [0.0, 0.0, 22.8], [-7.22, -8.48, 23.54], [-8.67, -5.92, 25.01], [-7.23, -7.64, 25.71], [-8.67, -9.37, 26.48], [-7.26, -6.73, 27.83], [-8.68, -10.15, 28.63], [-7.29, -8.35, 29.3], [-6.25, -4.59, 43.03], [-8.67, -5.47, 42.0], [-6.76, -7.18, 40.55], [-8.68, -5.47, 39.18], [-6.26, -4.6, 37.79], [-8.68, -5.46, 36.42], [-6.75, -7.15, 35.1], [-8.62, -5.4, 33.5], [-6.1, -4.64, 32.49], [-7.36, -6.54, 30.93], [-3.36, -1.19, 43.03], [-5.79, -2.06, 42.0], [-3.87, -3.78, 40.55], [-5.79, -2.06, 39.18], [-3.37, -1.2, 37.79], [-5.79, -2.06, 36.42], [-3.86, -3.79, 35.06], [-5.92, -2.06, 33.71], [-3.43, -1.25, 32.35], [-5.71, -2.07, 31.0], [-7.7, -0.34, 43.03], [-10.12, -1.21, 42.0], [-8.21, -2.93, 40.55], [-10.12, -1.21, 39.18], [-7.71, -0.34, 37.79], [-10.12, -1.21, 36.42], [-8.23, -2.98, 35.06], [-10.0, -1.28, 33.68], [-7.73, -0.34, 31.88], [-10.16, -1.35, 30.93], [-9.14, -8.0, 43.03], [-2.9, 1.34, 42.0], [-0.99, -0.38, 40.55], [-2.9, 1.34, 39.18], [-9.15, -8.0, 37.79], [-2.9, 1.34, 36.42], [-1.03, -0.44, 35.14], [-3.02, 1.11, 33.72], [-9.16, -7.95, 32.59], [-2.82, 2.12, 31.18], [-4.81, 3.06, 43.03], [-7.23, 2.19, 42.0], [-5.32, 0.47, 40.55], [-7.24, 2.19, 39.18], [-4.82, 3.06, 37.79], [-7.24, 2.19, 36.42], [-5.43, 0.44, 35.08], [-7.43, 1.93, 33.45], [-4.94, 2.99, 32.76], [-6.91, 3.69, 30.87], [-10.59, -3.74, 43.03], [-13.01, -4.62, 42.0], [-11.1, -6.33, 40.55], [-13.01, -4.62, 39.18], [-10.6, -3.75, 37.79], [-13.01, -4.61, 36.42], [-11.06, -6.33, 35.08], [-13.08, -4.57, 33.74], [-10.64, -3.89, 32.35], [-12.97, -5.13, 31.08]], "relaxed_positions_A": [[-5.78, -5.91, 7.37], [-10.11, -2.52, 8.17], [-11.56, -4.25, 8.82], [-10.11, -1.72, 10.26], [-11.55, -5.1, 11.04], [-10.11, -3.39, 11.75], [-5.78, -5.93, 13.22], [-10.11, -2.55, 13.96], [-11.56, -4.28, 14.71], [-10.11, -1.72, 16.16], [-11.56, -5.1, 16.91], [-10.11, -3.38, 17.65], [-5.78, -5.93, 19.11], [-10.11, -2.55, 19.85], [-11.56, -4.28, 20.6], [-10.11, -1.72, 22.06], [-11.56, -5.1, 22.8], [-10.11, -3.38, 23.54], [-5.78, -5.94, 24.99], [-10.11, -2.54, 25.73], [-11.55, -4.26, 26.5], [-10.1, -1.67, 27.9], [-11.57, -4.98, 28.64], [-10.08, -3.29, 29.39], [-8.67, -0.81, 7.37], [-7.22, -2.52, 8.17], [-8.67, -4.25, 8.82], [-7.22, -1.72, 10.26], [-8.67, -5.1, 11.04], [-7.22, -3.39, 11.75], [-8.67, -0.83, 13.22], [-7.22, -2.55, 13.96], [-8.67, -4.28, 14.71], [-7.22, -1.72, 16.16], [-8.67, -5.1, 16.91], [-7.22, -3.38, 17.65], [-8.67, -0.83, 19.11], [-7.22, -2.55, 19.85], [-8.67, -4.28, 20.6], [-7.22, -1.72, 22.06], [-8.67, -5.1, 22.8], [-7.22, -3.38, 23.54], [-8.67, -0.82, 25.01], [-7.23, -2.54, 25.75], [-8.67, -4.26, 26.51], [-7.24, -1.66, 27.93], [-8.65, -5.03, 28.64], [-7.15, -3.31, 29.42], [-2.89, -0.81, 7.37], [-7.22, 2.59, 8.17], [-8.67, 0.86, 8.82], [-7.22, 3.39, 10.26], [-8.67, 0.0, 11.04], [-7.22, 1.72, 11.75], [-2.89, -0.83, 13.22], [-7.22, 2.55, 13.96], [-8.67, 0.83, 14.71], [-7.22, 3.38, 16.16], [-8.67, 0.0, 16.91], [-7.22, 1.72, 17.65], [-2.89, -0.83, 19.11], [-7.22, 2.55, 19.85], [-8.67, 0.83, 20.6], [-7.22, 3.38, 22.06], [-8.67, 0.0, 22.8], [-7.22, 1.72, 23.54], [-2.88, -0.85, 24.99], [-7.21, 2.54, 25.74], [-8.66, 0.84, 26.53], [-1.4, -1.72, 27.89], [-8.69, 0.08, 28.7], [-7.19, 1.78, 29.42], [-5.78, -0.81, 7.37], [-4.34, -2.52, 8.17], [-5.78, -4.25, 8.82], [-4.33, -1.72, 10.26], [-5.78, -5.1, 11.04], [-4.33, -3.39, 11.75], [-5.78, -0.83, 13.22], [-4.33, -2.55, 13.96], [-5.78, -4.28, 14.71], [-4.33, -1.72, 16.16], [-5.78, -5.1, 16.91], [-4.33, -3.38, 17.65], [-5.78, -0.83, 19.11], [-4.33, -2.55, 19.85], [-5.78, -4.28, 20.6], [-4.33, -1.72, 22.06], [-5.78, -5.1, 22.8], [-4.33, -3.38, 23.54], [-5.78, -0.83, 25.01], [-4.33, -2.56, 25.73], [-5.78, -4.28, 26.49], [-4.34, -1.7, 27.89], [-5.8, -5.09, 28.6], [-4.42, -3.31, 29.37], [-5.78, 4.3, 7.37], [-4.34, 2.59, 8.17], [-5.78, 0.86, 8.82], [-4.33, 3.39, 10.26], [-5.78, 0.0, 11.04], [-4.33, 1.72, 11.75], [-5.78, 4.28, 13.22], [-4.33, 2.55, 13.96], [-5.78, 0.83, 14.71], [-4.33, 3.38, 16.16], [-5.78, 0.0, 16.91], [-4.33, 1.72, 17.65], [-5.78, 4.28, 19.11], [-4.33, 2.55, 19.85], [-5.78, 0.83, 20.6], [-4.33, 3.38, 22.06], [-5.78, 0.0, 22.8], [-4.33, 1.72, 23.54], [-5.77, 4.27, 25.0], [-4.33, 2.55, 25.76], [-5.77, 0.83, 26.53], [-4.3, 3.43, 27.96], [-5.76, 0.02, 28.67], [-4.28, 1.7, 29.38], [-11.56, -5.91, 7.37], [-10.11, -7.62, 8.17], [-2.89, 0.86, 8.82], [-10.11, -6.82, 10.26], [-2.89, 0.0, 11.04], [-10.11, -8.49, 11.75], [-11.56, -5.93, 13.22], [-10.11, -7.66, 13.96], [-2.89, 0.83, 14.71], [-10.11, -6.83, 16.16], [-2.89, 0.0, 16.91], [-10.11, -8.48, 17.65], [-11.56, -5.93, 19.11], [-10.11, -7.66, 19.85], [-2.89, 0.83, 20.6], [-10.11, -6.83, 22.06], [-2.89, 0.0, 22.8], [-10.11, -8.48, 23.54], [-11.56, -5.93, 25.01], [-10.12, -7.65, 25.75], [-2.88, 0.81, 26.48], [-10.14, -6.72, 27.93], [-2.86, -0.02, 28.56], [-10.15, -8.47, 29.3], [-8.67, -5.91, 7.37], [-7.22, -7.62, 8.17], [-8.67, -9.35, 8.82], [-7.22, -6.82, 10.26], [-8.67, -10.21, 11.04], [-7.22, -8.49, 11.75], [-8.67, -5.93, 13.22], [-7.22, -7.66, 13.96], [-8.67, -9.38, 14.71], [-7.22, -6.83, 16.16], [0.0, 0.0, 16.91], [-7.22, -8.48, 17.65], [-8.67, -5.93, 19.11], [-7.22, -7.66, 19.85], [-8.67, -9.38, 20.6], [-7.22, -6.83, 22.06], [0.0, 0.0, 22.8], [-7.22, -8.48, 23.54], [-8.68, -5.93, 25.01], [-7.23, -7.65, 25.72], [-8.66, -9.38, 26.49], [-7.24, -6.76, 27.85], [-8.65, -10.14, 28.62], [-7.27, -8.37, 29.36], [-6.3, -4.6, 43.06], [-8.72, -5.47, 42.04], [-6.81, -7.19, 40.59], [-8.72, -5.47, 39.21], [-6.31, -4.6, 37.83], [-8.72, -5.47, 36.45], [-6.84, -7.15, 35.18], [-8.64, -5.4, 33.54], [-6.12, -4.63, 32.54], [-7.23, -6.55, 30.97], [-3.41, -1.19, 43.06], [-5.83, -2.07, 42.04], [-3.92, -3.78, 40.59], [-5.84, -2.07, 39.21], [-3.42, -1.2, 37.83], [-5.84, -2.06, 36.45], [-3.92, -3.83, 35.13], [-5.81, -2.08, 33.73], [-3.38, -1.23, 32.33], [-5.68, -1.94, 31.0], [-7.74, -0.34, 43.06], [-10.16, -1.22, 42.04], [-8.25, -2.93, 40.59], [-10.17, -1.22, 39.21], [-7.75, -0.35, 37.83], [-10.17, -1.21, 36.45], [-8.24, -2.97, 35.08], [-10.18, -1.46, 33.72], [-7.68, -0.22, 31.7], [-10.13, -1.24, 30.98], [-9.19, -8.0, 43.06], [-2.94, 1.34, 42.04], [-1.03, -0.38, 40.59], [-2.95, 1.33, 39.21], [-9.2, -8.01, 37.83], [-2.95, 1.34, 36.45], [-1.09, -0.44, 35.21], [-3.02, 1.11, 33.75], [-9.1, -7.92, 32.54], [-2.8, 2.14, 31.24], [-4.85, 3.06, 43.06], [-7.27, 2.19, 42.04], [-5.36, 0.47, 40.59], [-7.28, 2.19, 39.21], [-4.86, 3.05, 37.83], [-7.28, 2.19, 36.45], [-5.46, 0.44, 35.14], [-7.45, 1.83, 33.54], [-5.01, 2.93, 32.74], [-6.9, 3.82, 30.88], [-10.63, -3.75, 43.06], [-13.05, -4.62, 42.04], [-11.14, -6.34, 40.59], [-13.06, -4.62, 39.21], [-10.64, -3.75, 37.83], [-13.06, -4.62, 36.45], [-11.1, -6.31, 35.13], [-13.15, -4.61, 33.77], [-10.64, -3.97, 32.23], [-12.91, -5.2, 31.11]], "largest_force_eV_per_A": 0.079}, "notes_on_the_results": {"warnings": ["The Fermi level has reached r²SCAN's own conduction band, whose carriers hold it back, so the barriers are less sure. The edges are read just behind the relaxed atoms.", "The joined cell has rearranged, moving an atom of Au in AuSn by 1.8 Å, and another search could end elsewhere.", "Alone, the slab of AuSn has rearranged, moving an atom of Au by 2.9 Å. Its bare levels are that slab's, and the work is measured against it."]}, "run_times": ["structure search with the learned potential PET-MAD and D3 (228 atoms): 670 s on 16 vCPUs (AMD EPYC).", "r²SCAN+rVV10 potentials and edges of a bulk crystal in our DFT code (6 atoms): 6 s on 16 vCPUs (AMD EPYC).", "HSE06 band edges of a bulk crystal in our DFT code (6 atoms): 5 s on 16 vCPUs (AMD EPYC).", "r²SCAN+rVV10 relaxation of a slab in our DFT code, 5 runs (60 to 228 atoms): 78 to 908 s each on 16 vCPUs (AMD EPYC).", "r²SCAN+rVV10 single point of a slab in our DFT code, 2 runs (228 atoms): 368 to 614 s each on 60 vCPUs (AMD EPYC, Intel Xeon).", "r²SCAN+rVV10 single point of a slab in our DFT code, 3 runs (60 to 168 atoms): 87 to 264 s each on 16 vCPUs (AMD EPYC)."]}